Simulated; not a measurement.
{"series": "OH replaced by Cl, on hydroxylated monoclinic ZrO₂(-111), with 4.5 bridging OH per nm²", "what_changes": "the coverage", "about": "These values are gathered from the members' own records, and the series may have further members that aren't given here. A pair of members is compared in the methods that have both. The methods disagree on it if two put it in opposite orders, each by more than any stated margin, and it's otherwise too close to tell if one is within that margin. Signs are counted likewise. A percentage is null where the mean size is within the margin. Agreement between methods doesn't show that they're right.", "quantities": [{"quantity": "the mean energy of OH(surface) + HCl(g) → Cl(surface) + H₂O(g), in eV", "methods_and_checks": ["r²SCAN+rVV10, on the lowest structures that a search on learned potentials and DFT's relaxations found. A mean or a change counts from the starting surface. RPBE, rev-vdW-DF2 and HSE06 are single points on the r²SCAN+rVV10 structures and lattice, and of those only rev-vdW-DF2 has dispersion. The cell keeps the untreated lattice, so a modified layer can be strained. Energies have no zero-point, thermal or spin–orbit terms, and none is a barrier. These values haven't been checked against measurements."], "members": [{"member": "0.8 per nm², or 1/3 for each (1×1) cell of the unreconstructed face", "note": "The added atoms lie on the surface, and break none of its back bonds.", "r²SCAN+rVV10": -0.64, "RPBE": -0.55, "rev-vdW-DF2": -0.58, "HSE06": -0.65}, {"member": "1.5 per nm², or 2/3 for each (1×1) cell of the unreconstructed face", "note": "The added atoms lie on the surface, and break none of its back bonds.", "r²SCAN+rVV10": -0.62, "RPBE": -0.52, "rev-vdW-DF2": -0.56, "HSE06": -0.63}, {"member": "3.0 per nm², or 4/3 for each (1×1) cell of the unreconstructed face", "note": "The added atoms lie on the surface, and break none of its back bonds.", "r²SCAN+rVV10": -0.49, "RPBE": -0.38, "rev-vdW-DF2": -0.44, "HSE06": -0.49}, {"member": "4.5 per nm², or 2 for each (1×1) cell of the unreconstructed face", "note": "The added atoms lie on the surface, and break none of its back bonds.", "r²SCAN+rVV10": -0.36, "RPBE": -0.26, "rev-vdW-DF2": -0.32, "HSE06": -0.36}], "agreement": {"margin": 0.03, "all methods": {"on_each_member's_sign": {"agree": 4, "disagree": 0}, "on_each_pair's_order": {"agree": 5, "disagree": 0, "too_close_to_tell": 1}}, "RPBE against r²SCAN+rVV10": {"on_each_member's_sign": {"agree": 4, "disagree": 0}, "on_each_pair's_order": {"agree": 5, "disagree": 0, "too_close_to_tell": 1}, "mean_difference": 0.1, "mean_absolute_difference_as_percent_of_the_mean_size": 19.0, "mean_absolute_difference_in_changes_between_members_as_percent_of_their_mean_size": 6.2}, "rev-vdW-DF2 against r²SCAN+rVV10": {"on_each_member's_sign": {"agree": 4, "disagree": 0}, "on_each_pair's_order": {"agree": 5, "disagree": 0, "too_close_to_tell": 1}, "mean_difference": 0.0525, "mean_absolute_difference_as_percent_of_the_mean_size": 10.0, "mean_absolute_difference_in_changes_between_members_as_percent_of_their_mean_size": 7.2}, "HSE06 against r²SCAN+rVV10": {"on_each_member's_sign": {"agree": 4, "disagree": 0}, "on_each_pair's_order": {"agree": 5, "disagree": 0, "too_close_to_tell": 1}, "mean_difference": -0.005, "mean_absolute_difference_as_percent_of_the_mean_size": 0.9, "mean_absolute_difference_in_changes_between_members_as_percent_of_their_mean_size": 4.1}}}, {"quantity": "the rise of the vacuum level over the slab's inside, in eV", "methods_and_checks": ["r²SCAN+rVV10, on the lowest structures that a search on learned potentials and DFT's relaxations found. A mean or a change counts from the starting surface. RPBE, rev-vdW-DF2 and HSE06 are single points on the r²SCAN+rVV10 structures and lattice, and of those only rev-vdW-DF2 has dispersion. The cell keeps the untreated lattice, so a modified layer can be strained. Energies have no zero-point, thermal or spin–orbit terms, and none is a barrier. These values haven't been checked against measurements."], "members": [{"member": "0.8 per nm², or 1/3 for each (1×1) cell of the unreconstructed face", "r²SCAN+rVV10": 0.31, "RPBE": 0.31, "rev-vdW-DF2": 0.29, "HSE06": 0.31}, {"member": "1.5 per nm², or 2/3 for each (1×1) cell of the unreconstructed face", "r²SCAN+rVV10": 0.57, "RPBE": 0.58, "rev-vdW-DF2": 0.55, "HSE06": 0.58}, {"member": "3.0 per nm², or 4/3 for each (1×1) cell of the unreconstructed face", "r²SCAN+rVV10": 1.06, "RPBE": 1.07, "rev-vdW-DF2": 1.01, "HSE06": 1.08}, {"member": "4.5 per nm², or 2 for each (1×1) cell of the unreconstructed face", "r²SCAN+rVV10": 1.58, "RPBE": 1.56, "rev-vdW-DF2": 1.5, "HSE06": 1.6}], "agreement": {"margin": 0.03, "all methods": {"on_each_member's_sign": {"agree": 4, "disagree": 0}, "on_each_pair's_order": {"agree": 6, "disagree": 0}}, "RPBE against r²SCAN+rVV10": {"on_each_member's_sign": {"agree": 4, "disagree": 0}, "on_each_pair's_order": {"agree": 6, "disagree": 0}, "mean_difference": 0.0, "mean_absolute_difference_as_percent_of_the_mean_size": 1.1, "mean_absolute_difference_in_changes_between_members_as_percent_of_their_mean_size": 2.3}, "rev-vdW-DF2 against r²SCAN+rVV10": {"on_each_member's_sign": {"agree": 4, "disagree": 0}, "on_each_pair's_order": {"agree": 6, "disagree": 0}, "mean_difference": -0.0425, "mean_absolute_difference_as_percent_of_the_mean_size": 4.8, "mean_absolute_difference_in_changes_between_members_as_percent_of_their_mean_size": 4.9}, "HSE06 against r²SCAN+rVV10": {"on_each_member's_sign": {"agree": 4, "disagree": 0}, "on_each_pair's_order": {"agree": 6, "disagree": 0}, "mean_difference": 0.0125, "mean_absolute_difference_as_percent_of_the_mean_size": 1.4, "mean_absolute_difference_in_changes_between_members_as_percent_of_their_mean_size": 1.6}}}]}